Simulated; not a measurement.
{"reaction": "Rh(EtCp)(CO) + HI → RhH(EtCp)I(CO)", "what": "Oxidative addition in the gas: the metal inserts into the I–H bond of HI.", "abbreviations": {"EtCp": "ethylcyclopentadienyl, C7H9"}, "about": "One reaction of two uncharged molecules in the gas. The first is a precursor for atomic layer or chemical vapour deposition, a fragment of one or the product of its earlier exchanges, and the other a co-reactant, etchant, by-product or radical that it may meet. Such reactions run where doses overlap, and are only analogues of those on a surface. The reaction was listed by rule, so the same pair may react faster in another way, and its molecules may never have been made. Each is taken as a monomer, though some, such as BH3 and many of Al's, dimerise. Formulas show which atoms are joined, and no multiple bonds.", "method": {"program": "PySCF 2.15.1, in Gaussian basis sets with density fitting. Elements beyond Kr have scalar-relativistic core potentials, and lighter ones no relativity.", "search": "The learned potential OrbMol-v2 searched each molecule's shapes, conformers and spins. It sought the path from random guesses with the bonds half made, and by drawing the free molecules together, and followed each saddle down on both sides. Isomers of one complex are taken to interconvert freely.", "structures": "The lowest few forms of each molecule and the lowest path's saddles were relaxed in ωB97X-D3(BJ), in def2-TZVP with def2-SVP on C and H. So were that path's intermediates, and the reactants' complex and the deepest one where the potential binds them by over 34 kJ/mol, in one whole spin. That functional also gave the harmonic vibrations (by finite differences), the dipoles, the Mayer bond orders and the Hirshfeld charges, whose free atoms are spherical, spin-restricted Hartree–Fock ones.", "energies": "Single points on those structures in def2-TZVPD, with no counterpoise correction. ωB97M-V is the main method, and each molecule has the spin that is lowest in it. Open shells are unrestricted, and so is a singlet saddle, pair's complex or molecule with a partly filled d shell, where ωB97X-D3(BJ) finds that lower. Those states were tested for stability only in that functional, from which the others start. The d⁰ molecules of Cr, Ru and Os were tested too, unless a doubt says otherwise, but are taken as open shells only where all four functionals prefer that by 8 kJ/mol or more, since exact exchange favours it. Other singlet molecules are restricted and untested. r²SCAN has no exact exchange, and usually puts barriers too low. Spin–orbit coupling is left out, but for the levels of free O, OH and halogen atoms, which are from separate first-order PBE0 runs in our DFT code.", "thermal_terms": "Ideal gases at 1 bar, of rigid rotors with unscaled harmonic vibrations, each in one conformer. The entropy of modes under about 100 cm⁻¹ is damped by Grimme's formula. All the methods share these terms.", "rates": "Transition-state theory from the free reactants over each saddle, with Eckart's tunnelling. That is in series with their meeting, as hard spheres 5 Å across, and with the products' parting, by detailed balance with such a meeting (or for a single product, with its falling apart at kT/h). They're forward rates, in the limit of high pressure, with any complex in a steady state. An error of 10 kJ/mol changes one eightfold at 300 °C. The shared entropies' error can be tenfold too, and isn't in the spread."}, "known_errors": ["Against measurements on small molecules, ωB97M-V missed three of our five marks. Its reaction enthalpies are off by 7 kJ/mol on average (8%) in 27 cases with no transition metal, which passed, and by 20 (24%) in 14 with one, which missed. Its 16 rates of abstraction are off threefold on average, which passed. Its 12 other rates are off twentyfold, and their changes between like cases by 106%, which missed. The worst are its only two of transition metals: Ti(NMe2)4 with NH3 is ten million times too slow, for no known reason, and Fe(CO)4 with H2, which changes spin, 20,000 times too fast. Its 20 activation energies are off by 7 kJ/mol (42%), which missed. In that order CCSD(T), which lacks that Ti case, is off by 6%, 16%, elevenfold, eightfold and 21%. Four more cases have no calculated rate. Nearly all the rates are of silanes and germanes, and none is of Mo, W, Ru, Rh or Ir, nor of an exchange between centres, a silylation, an addition to an oxo or a transfer of O.", "In 47 random cases with a rate, most of them small, a separate search from other random starts gave one over ten times higher in 1 (2%), by 300,000 times, and over ten times lower in 2.", "DFT refines only the potential's lowest saddle for a stage, unless that fails. "], "molecules": {"Rh(EtCp)(CO)": {"spin": "singlet", "other_spins_over_it_kJ_mol": {"triplet": {"ωB97M-V": 6.3, "PW6B95-D3(BJ)": 6.6, "PBE0-D3(BJ)": 3.0, "r²SCAN-D4": 2.0}}, "charges_e": ["Rh +0.21"], "dipole_D": 2.0, "symmetry_number": 1}, "HI": {"spin": "singlet", "reacting_bonds": ["I–H 1.61 Å, order 0.99"], "charges_e": ["I -0.06"], "dipole_D": 0.51, "symmetry_number": 1}, "RhH(EtCp)I(CO)": {"spin": "singlet", "reacting_bonds": ["Rh–I 2.60 Å, order 0.89", "Rh–H 1.54 Å, order 0.85"], "charges_e": ["Rh +0.28"], "dipole_D": 5.4, "symmetry_number": 1}}, "the_parted_bond_in_the_product": "I–H 2.84 Å, order 0.03", "reaction_enthalpy_at_298_K_kJ_mol": {"ωB97M-V": -214.8, "PW6B95-D3(BJ)": -211.5, "PBE0-D3(BJ)": -221.6, "r²SCAN-D4": -230.0, "range": "18.5 kJ/mol, 8% of their mean size", "signs": "agree"}, "of_which_zero_point_kJ_mol": 15.2, "reaction_entropy_at_298_K_J_mol_K": -162.4, "ωB97M-V_reaction_free_energy_at_1_bar_kJ_mol": {"100 °C": -153.8, "200 °C": -136.9, "300 °C": -120.0, "400 °C": -103.2}, "paths": [{"whole_spin": "singlet", "tries": 88, "path": "The lowest found. A lower one may exist.", "stages": [{"no_barrier": "On the potential the free reactants can fall together into the product with no barrier. ωB97X-D3(BJ) single points at 27 places on that approach, from +6 to -237 kJ/mol over those molecules in their lowest spins, show none over 4 kJ/mol, though one between two of them wouldn't show, and that functional and basis tend to bind more than ωB97M-V does."}], "lowest_complexes_found": [{"what": "the reactants' complex", "enthalpy_over_the_free_reactants_at_298_K_kJ_mol": {"ωB97M-V": -92.9, "PW6B95-D3(BJ)": -93.4, "PBE0-D3(BJ)": -101.6, "r²SCAN-D4": -102.9, "range": "10.0 kJ/mol, 10% of their mean size", "signs": "agree"}, "entropy_at_298_K_J_mol_K": -144.0, "parting": ["I–H 1.62 Å, order 0.94"], "forming": ["Rh–I 2.58 Å, order 0.62", "Rh–H 3.38 Å, order 0.02"], "charge_on_the_first_reactants_atoms_e": -0.16}]}], "rates": {"no_saddle": "The methods enter only by the reaction's free energy, so their agreement says nothing of the rate's error.", "°C": [100, 200, 300, 400], "log10_rate_constant_cm3_per_molecule_and_s": {"hard spheres": [-9.6, -9.6, -9.5, -9.5]}, "ωB97M-V_log10_chance_per_collision": [0.0, 0.0, 0.0, 0.0], "ωB97M-V_limited_at_300_°C_by": "the reactants' meeting, so this is only a ceiling, and the need to line up can make the real rate far lower"}, "doubts": ["A single product has to lose its energy in collisions, so at a reactor's low pressure the rate can be far lower, or the product may fall apart in another way."], "run_times": ["search over shapes, conformers and spins, with the learned potential OrbMol-v2, 3 runs (2 to 21 atoms): 7 to 220 s each on 4 vCPUs (AMD EPYC, Intel Xeon).", "ωB97X-D3(BJ) relaxations and vibrations, and single points in four functionals, in PySCF (19 atoms): 4,053 s on 16 vCPUs (AMD EPYC).", "ωB97X-D3(BJ) relaxations and vibrations, and single points in four functionals, in PySCF (2 atoms): 11 s on 4 vCPUs (AMD EPYC).", "ωB97X-D3(BJ) relaxations and vibrations, and single points in four functionals, in PySCF (21 atoms): 3,828 s on 8 vCPUs (AMD EPYC).", "search for a reaction's path, with the learned potential OrbMol-v2 (21 atoms): 347 s on 16 vCPUs (Intel Xeon).", "ωB97X-D3(BJ) single points along a path, in PySCF (21 atoms): 1,317 s on 8 vCPUs (AMD EPYC).", "ωB97X-D3(BJ) relaxation of a complex, its vibrations, and single points in four functionals, in PySCF (21 atoms): 2,951 s on 8 vCPUs (AMD EPYC)."]}